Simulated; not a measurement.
{"series": "N replaced by O, on bare TiN(100)", "what_changes": "the coverage", "about": "These values are gathered from the members' own records, and the series may have further members that aren't given here. A pair of members is compared in the methods that have both. The methods disagree on it if two put it in opposite orders, each by more than any stated margin, and it's otherwise too close to tell if one is within that margin. Signs are counted likewise. A percentage is null where the mean size is within the margin. Agreement between methods doesn't show that they're right.", "quantities": [{"quantity": "the mean energy of N(surface) + H₂O(g) + 1/2 H₂(g) → O(surface) + NH₃(g), in eV", "methods_and_checks": ["r²SCAN+rVV10, on the lowest structures that a search on learned potentials and DFT's relaxations found. A mean or a change counts from the starting surface. RPBE and rev-vdW-DF2 are single points on the r²SCAN+rVV10 structures and lattice, and of those only rev-vdW-DF2 has dispersion. The cell keeps the untreated lattice, so a modified layer can be strained. Energies have no zero-point, thermal or spin–orbit terms, and none is a barrier. These values haven't been checked against measurements."], "members": [{"member": "1.4 per nm², or 1/8 for each (1×1) cell of the unreconstructed face", "note": "The added atoms lie on the surface, and break none of its back bonds.", "r²SCAN+rVV10": -0.59, "RPBE": -0.53, "rev-vdW-DF2": -0.57}, {"member": "2.8 per nm², or 1/4 for each (1×1) cell of the unreconstructed face", "note": "The added atoms lie on the surface, and break none of its back bonds.", "r²SCAN+rVV10": -0.52, "RPBE": -0.47, "rev-vdW-DF2": -0.51}, {"member": "5.6 per nm², or 1/2 for each (1×1) cell of the unreconstructed face", "note": "The added atoms lie on the surface, and break none of its back bonds.", "r²SCAN+rVV10": -0.44, "RPBE": -0.39, "rev-vdW-DF2": -0.43}, {"member": "8.4 per nm², or 3/4 for each (1×1) cell of the unreconstructed face", "note": "The added atoms lie on the surface, and break none of its back bonds.", "r²SCAN+rVV10": -0.29, "RPBE": -0.22, "rev-vdW-DF2": -0.28}, {"member": "11.2 per nm², or 1 for each (1×1) cell of the unreconstructed face", "note": "Back bonds broken in the cell, besides those of the atoms that were exchanged: 0. Added atoms that lie beneath a neighbour: 1. Its own record lists a doubt.", "r²SCAN+rVV10": -0.18, "RPBE": -0.13, "rev-vdW-DF2": -0.15}], "agreement": {"margin": 0.03, "all methods": {"on_each_member's_sign": {"agree": 5, "disagree": 0}, "on_each_pair's_order": {"agree": 10, "disagree": 0}}, "RPBE against r²SCAN+rVV10": {"on_each_member's_sign": {"agree": 5, "disagree": 0}, "on_each_pair's_order": {"agree": 10, "disagree": 0}, "mean_difference": 0.056, "mean_absolute_difference_as_percent_of_the_mean_size": 13.9, "mean_absolute_difference_in_changes_between_members_as_percent_of_their_mean_size": 4.8}, "rev-vdW-DF2 against r²SCAN+rVV10": {"on_each_member's_sign": {"agree": 5, "disagree": 0}, "on_each_pair's_order": {"agree": 10, "disagree": 0}, "mean_difference": 0.016, "mean_absolute_difference_as_percent_of_the_mean_size": 4.0, "mean_absolute_difference_in_changes_between_members_as_percent_of_their_mean_size": 4.8}}}, {"quantity": "the change of the work function, in eV", "methods_and_checks": [{"for": ["1.4 per nm², or 1/8 for each (1×1) cell of the unreconstructed face", "2.8 per nm², or 1/4 for each (1×1) cell of the unreconstructed face", "5.6 per nm², or 1/2 for each (1×1) cell of the unreconstructed face", "8.4 per nm², or 3/4 for each (1×1) cell of the unreconstructed face"], "about": "r²SCAN+rVV10, on the lowest structures that a search on learned potentials and DFT's relaxations found. A mean or a change counts from the starting surface. RPBE and rev-vdW-DF2 are single points on the r²SCAN+rVV10 structures and lattice, and of those only rev-vdW-DF2 has dispersion. The cell keeps the untreated lattice, so a modified layer can be strained. Energies have no zero-point, thermal or spin–orbit terms, and none is a barrier. These values haven't been checked against measurements."}, {"for": ["11.2 per nm², or 1 for each (1×1) cell of the unreconstructed face"], "about": "r²SCAN+rVV10, on the lowest structures that a search on learned potentials and DFT's relaxations found. A mean or a change counts from the starting surface. RPBE and rev-vdW-DF2 are single points on the r²SCAN+rVV10 structures and lattice, and of those only rev-vdW-DF2 has dispersion. The cell keeps the untreated lattice, so a modified layer can be strained. Energies have no zero-point, thermal or spin–orbit terms, and none is a barrier. These values haven't been checked against measurements. A rebuilt layer's shift of levels depends on the structure that its search ended in, which all the methods share. In 76 such layers a second search moved it by a mean 22% (0.24 eV) in r²SCAN+rVV10, and by up to 2 eV, with a change of sign. It moved 78 plain overlayers' shifts by a mean 4%, and seven of those by 0.05 to 0.5 eV."}], "members": [{"member": "1.4 per nm², or 1/8 for each (1×1) cell of the unreconstructed face", "r²SCAN+rVV10": -0.1, "RPBE": -0.09, "rev-vdW-DF2": -0.07}, {"member": "2.8 per nm², or 1/4 for each (1×1) cell of the unreconstructed face", "r²SCAN+rVV10": -0.19, "RPBE": -0.19, "rev-vdW-DF2": -0.15}, {"member": "5.6 per nm², or 1/2 for each (1×1) cell of the unreconstructed face", "r²SCAN+rVV10": -0.36, "RPBE": -0.36, "rev-vdW-DF2": -0.3}, {"member": "8.4 per nm², or 3/4 for each (1×1) cell of the unreconstructed face", "r²SCAN+rVV10": -0.37, "RPBE": -0.44, "rev-vdW-DF2": -0.35}, {"member": "11.2 per nm², or 1 for each (1×1) cell of the unreconstructed face", "note": "Its own record lists a doubt.", "r²SCAN+rVV10": -0.39, "RPBE": -0.4, "rev-vdW-DF2": -0.33}], "agreement": {"margin": 0.03, "all methods": {"on_each_member's_sign": {"agree": 5, "disagree": 0}, "on_each_pair's_order": {"agree": 7, "disagree": 0, "too_close_to_tell": 3}}, "RPBE against r²SCAN+rVV10": {"on_each_member's_sign": {"agree": 5, "disagree": 0}, "on_each_pair's_order": {"agree": 7, "disagree": 0, "too_close_to_tell": 3}, "mean_difference": -0.014, "mean_absolute_difference_as_percent_of_the_mean_size": 6.4, "mean_absolute_difference_in_changes_between_members_as_percent_of_their_mean_size": 22.4}, "rev-vdW-DF2 against r²SCAN+rVV10": {"on_each_member's_sign": {"agree": 5, "disagree": 0}, "on_each_pair's_order": {"agree": 7, "disagree": 0, "too_close_to_tell": 3}, "mean_difference": 0.042, "mean_absolute_difference_as_percent_of_the_mean_size": 14.9, "mean_absolute_difference_in_changes_between_members_as_percent_of_their_mean_size": 14.5}}}, {"quantity": "the energy to take off Ti(g), in eV", "methods_and_checks": ["r²SCAN+rVV10. Each value is one local removal from the lowest structure that a search found, with ligands from within 5 Å. What stays behind was only relaxed, so a value is an upper bound, and can jump by several eV between members with the atom that was within reach and how well its hole heals. All the methods share those structures, so their agreement doesn't make such a jump a trend in etching. None has been checked against a measurement. RPBE and rev-vdW-DF2 are single points on the r²SCAN+rVV10 structures and lattice, and of those only rev-vdW-DF2 has dispersion. The cell keeps the untreated lattice, so a modified layer can be strained. Energies have no zero-point, thermal or spin–orbit terms, and none is a barrier."], "members": [{"member": "1.4 per nm², or 1/8 for each (1×1) cell of the unreconstructed face", "note": "Bonds cut: 4 Ti–N and 1 Ti–O.", "r²SCAN+rVV10": 7.92, "RPBE": 7.48, "rev-vdW-DF2": 8.59}, {"member": "2.8 per nm², or 1/4 for each (1×1) cell of the unreconstructed face", "note": "Bonds cut: 3 Ti–N and 2 Ti–O.", "r²SCAN+rVV10": 7.24, "RPBE": 6.84, "rev-vdW-DF2": 7.94}, {"member": "5.6 per nm², or 1/2 for each (1×1) cell of the unreconstructed face", "note": "Bonds cut: 3 Ti–N and 2 Ti–O.", "r²SCAN+rVV10": 6.86, "RPBE": 6.45, "rev-vdW-DF2": 7.58}, {"member": "8.4 per nm², or 3/4 for each (1×1) cell of the unreconstructed face", "note": "Bonds cut: 2 Ti–N and 3 Ti–O.", "r²SCAN+rVV10": 6.13, "RPBE": 5.64, "rev-vdW-DF2": 6.81}, {"member": "11.2 per nm², or 1 for each (1×1) cell of the unreconstructed face", "note": "Bonds cut: 5 Ti–O. Its own record lists a doubt.", "r²SCAN+rVV10": 4.92, "RPBE": 4.48, "rev-vdW-DF2": 5.45}], "agreement": {"margin": 0.03, "all methods": {"on_each_member's_sign": {"agree": 5, "disagree": 0}, "on_each_pair's_order": {"agree": 10, "disagree": 0}}, "RPBE against r²SCAN+rVV10": {"on_each_member's_sign": {"agree": 5, "disagree": 0}, "on_each_pair's_order": {"agree": 10, "disagree": 0}, "mean_difference": -0.436, "mean_absolute_difference_as_percent_of_the_mean_size": 6.6, "mean_absolute_difference_in_changes_between_members_as_percent_of_their_mean_size": 3.0}, "rev-vdW-DF2 against r²SCAN+rVV10": {"on_each_member's_sign": {"agree": 5, "disagree": 0}, "on_each_pair's_order": {"agree": 10, "disagree": 0}, "mean_difference": 0.66, "mean_absolute_difference_as_percent_of_the_mean_size": 10.0, "mean_absolute_difference_in_changes_between_members_as_percent_of_their_mean_size": 5.8}}}, {"quantity": "the energy to take off NO(g), in eV", "methods_and_checks": ["r²SCAN+rVV10. Each value is one local removal from the lowest structure that a search found, with ligands from within 5 Å. What stays behind was only relaxed, so a value is an upper bound, and can jump by several eV between members with the atom that was within reach and how well its hole heals. All the methods share those structures, so their agreement doesn't make such a jump a trend in etching. None has been checked against a measurement. RPBE and rev-vdW-DF2 are single points on the r²SCAN+rVV10 structures and lattice, and of those only rev-vdW-DF2 has dispersion. The cell keeps the untreated lattice, so a modified layer can be strained. Energies have no zero-point, thermal or spin–orbit terms, and none is a barrier."], "members": [{"member": "1.4 per nm², or 1/8 for each (1×1) cell of the unreconstructed face", "note": "Bonds cut: 5 Ti–N and 5 Ti–O. It had none of its 1 ligand, and took 1 from other atoms.", "r²SCAN+rVV10": 10.19, "RPBE": 8.35, "rev-vdW-DF2": 9.72}, {"member": "2.8 per nm², or 1/4 for each (1×1) cell of the unreconstructed face", "note": "Bonds cut: 5 Ti–N and 5 Ti–O. It had none of its 1 ligand, and took 1 from other atoms.", "r²SCAN+rVV10": 10.39, "RPBE": 8.55, "rev-vdW-DF2": 9.92}, {"member": "5.6 per nm², or 1/2 for each (1×1) cell of the unreconstructed face", "note": "Bonds cut: 5 Ti–N and 5 Ti–O. It had none of its 1 ligand, and took 1 from other atoms. Its own record lists a doubt.", "r²SCAN+rVV10": 11.03, "RPBE": 9.2, "rev-vdW-DF2": 10.56}, {"member": "8.4 per nm², or 3/4 for each (1×1) cell of the unreconstructed face", "note": "Bonds cut: 6 Ti–N and 5 Ti–O. It had none of its 1 ligand, and took 1 from other atoms.", "r²SCAN+rVV10": 9.93, "RPBE": 7.89, "rev-vdW-DF2": 9.46}, {"member": "11.2 per nm², or 1 for each (1×1) cell of the unreconstructed face", "note": "Bonds cut: 6 Ti–N and 5 Ti–O. It had none of its 1 ligand, and took 1 from other atoms. Its own record lists a doubt.", "r²SCAN+rVV10": 10.15, "RPBE": 8.12, "rev-vdW-DF2": 9.54}], "agreement": {"margin": 0.03, "all methods": {"on_each_member's_sign": {"agree": 5, "disagree": 0}, "on_each_pair's_order": {"agree": 10, "disagree": 0}}, "RPBE against r²SCAN+rVV10": {"on_each_member's_sign": {"agree": 5, "disagree": 0}, "on_each_pair's_order": {"agree": 10, "disagree": 0}, "mean_difference": -1.92, "mean_absolute_difference_as_percent_of_the_mean_size": 18.5, "mean_absolute_difference_in_changes_between_members_as_percent_of_their_mean_size": 25.0}, "rev-vdW-DF2 against r²SCAN+rVV10": {"on_each_member's_sign": {"agree": 5, "disagree": 0}, "on_each_pair's_order": {"agree": 10, "disagree": 0}, "mean_difference": -0.498, "mean_absolute_difference_as_percent_of_the_mean_size": 4.8, "mean_absolute_difference_in_changes_between_members_as_percent_of_their_mean_size": 11.5}}}, {"quantity": "the energy to take off TiO₂(g), in eV", "methods_and_checks": ["r²SCAN+rVV10. Each value is one local removal from the lowest structure that a search found, with ligands from within 5 Å. What stays behind was only relaxed, so a value is an upper bound, and can jump by several eV between members with the atom that was within reach and how well its hole heals. All the methods share those structures, so their agreement doesn't make such a jump a trend in etching. None has been checked against a measurement. RPBE and rev-vdW-DF2 are single points on the r²SCAN+rVV10 structures and lattice, and of those only rev-vdW-DF2 has dispersion. The cell keeps the untreated lattice, so a modified layer can be strained. Energies have no zero-point, thermal or spin–orbit terms, and none is a barrier."], "members": [{"member": "2.8 per nm², or 1/4 for each (1×1) cell of the unreconstructed face", "note": "Bonds cut: 3 Ti–N and 8 Ti–O. It had 2 of its 2 ligands already.", "r²SCAN+rVV10": 10.62, "RPBE": 8.16, "rev-vdW-DF2": 10.12}, {"member": "5.6 per nm², or 1/2 for each (1×1) cell of the unreconstructed face", "note": "Bonds cut: 3 Ti–N and 8 Ti–O. It had 2 of its 2 ligands already.", "r²SCAN+rVV10": 10.68, "RPBE": 8.23, "rev-vdW-DF2": 10.2}, {"member": "8.4 per nm², or 3/4 for each (1×1) cell of the unreconstructed face", "note": "Bonds cut: 9 Ti–O and 2 Ti–N. It had 2 of its 2 ligands already. Its own record lists a doubt.", "r²SCAN+rVV10": 10.16, "RPBE": 7.61, "rev-vdW-DF2": 9.66}, {"member": "11.2 per nm², or 1 for each (1×1) cell of the unreconstructed face", "note": "Bonds cut: 10 Ti–O. It had 2 of its 2 ligands already. Its own record lists a doubt.", "r²SCAN+rVV10": 8.87, "RPBE": 6.61, "rev-vdW-DF2": 8.49}], "agreement": {"margin": 0.03, "all methods": {"on_each_member's_sign": {"agree": 4, "disagree": 0}, "on_each_pair's_order": {"agree": 6, "disagree": 0}}, "RPBE against r²SCAN+rVV10": {"on_each_member's_sign": {"agree": 4, "disagree": 0}, "on_each_pair's_order": {"agree": 6, "disagree": 0}, "mean_difference": -2.43, "mean_absolute_difference_as_percent_of_the_mean_size": 24.1, "mean_absolute_difference_in_changes_between_members_as_percent_of_their_mean_size": 14.9}, "rev-vdW-DF2 against r²SCAN+rVV10": {"on_each_member's_sign": {"agree": 4, "disagree": 0}, "on_each_pair's_order": {"agree": 6, "disagree": 0}, "mean_difference": -0.465, "mean_absolute_difference_as_percent_of_the_mean_size": 4.6, "mean_absolute_difference_in_changes_between_members_as_percent_of_their_mean_size": 6.5}}}]}